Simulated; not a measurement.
{"series": "Selective deposition: each precursor on a layer of BuSH [butanethiol] on bare NiSi(010), in the setting Pnma, whose b is the shortest axis", "what_changes": "the precursor", "about": "These values are gathered from the members' own records, and the series may have further members that aren't given here. A pair of members is compared in the methods that have both. The methods disagree on it if two put it in opposite orders, each by more than any stated margin, and it's otherwise too close to tell if one is within that margin. Signs are counted likewise. A percentage is null where the mean size is within the margin. Agreement between methods doesn't show that they're right.", "quantities": [{"quantity": "the whole precursor's adsorption energy on the full layer, in eV", "methods_and_checks": ["Plane-wave PAW DFT on slabs in the DFT code. Learned potentials proposed the structures, r²SCAN+rVV10 converged them, and any other method is a single point on those. Energies have no zero-point terms. Each member has the fastest of its searched reactions, by transition-state theory at 250 °C and 10 Pa, so the sort can change along the series. A product can fall back until its by-product leaves, or until a further step uses it up, which is assumed to take a second. An H atom that splits off an arriving molecule on a metal is assumed not to return. The layer is one packing in a small periodic cell, on an ideal slab, and a missing molecule repeats in every cell. A real layer has a range of gaps, and boundaries and dirt, and can spread aside to make room. A co-reactant can also change it, as by hydrolysing a silane's remaining ligands. So these numbers don't say whether a real film grows. No barrier in a layer has been checked against a measurement. Forty cases on layers were searched again, from another seed and with twice the effort. In r²SCAN+rVV10, 76 bound states moved by 0.06 eV on average (5% of the binding), and three were lower by 0.2 to 0.9 eV. 126 reactions' tops moved by 0.15 eV (13% of their mean distance from the gas's level): 12 were lower by 0.2 to 1.3 eV, and 14 higher by 0.2 to 1.0. So the fastest rate at 250 °C moved over a hundredfold on 17 of 75 faces. Both searches share their potentials and their rules for sites, and can miss the same path. These are calculated steps on ideal slabs, and no forecast of whether or where a film grows, even where the methods agree. A rule that we built on such steps called 22 of 50 published cases of selective deposition rightly (44%), where always saying “no selectivity” gets 25."], "members": [{"member": "Hf(NMe₂)₄ [tetrakis(dimethylamido)hafnium]", "r²SCAN+rVV10": -0.77, "rev-vdW-DF2": -0.68, "optB88-vdW": -1.04}, {"member": "MoCl₅ [molybdenum pentachloride]", "note": "It's held by a transfer of charge, with no bond, and so this depends on its coverage.", "r²SCAN+rVV10": -1.66, "rev-vdW-DF2": -1.3, "optB88-vdW": -1.61}, {"member": "MoO₂Cl₂ [dichlorodioxomolybdenum]", "r²SCAN+rVV10": -0.87, "rev-vdW-DF2": -0.72, "optB88-vdW": -0.99}]}, {"quantity": "the energy of the fastest reaction's top on the full layer, from the reactants, in eV", "methods_and_checks": ["Plane-wave PAW DFT on slabs in the DFT code. Learned potentials proposed the structures, r²SCAN+rVV10 converged them, and any other method is a single point on those. Energies have no zero-point terms. Each member has the fastest of its searched reactions, by transition-state theory at 250 °C and 10 Pa, so the sort can change along the series. A product can fall back until its by-product leaves, or until a further step uses it up, which is assumed to take a second. An H atom that splits off an arriving molecule on a metal is assumed not to return. The layer is one packing in a small periodic cell, on an ideal slab, and a missing molecule repeats in every cell. A real layer has a range of gaps, and boundaries and dirt, and can spread aside to make room. A co-reactant can also change it, as by hydrolysing a silane's remaining ligands. So these numbers don't say whether a real film grows. No barrier in a layer has been checked against a measurement. Forty cases on layers were searched again, from another seed and with twice the effort. In r²SCAN+rVV10, 76 bound states moved by 0.06 eV on average (5% of the binding), and three were lower by 0.2 to 0.9 eV. 126 reactions' tops moved by 0.15 eV (13% of their mean distance from the gas's level): 12 were lower by 0.2 to 1.3 eV, and 14 higher by 0.2 to 1.0. So the fastest rate at 250 °C moved over a hundredfold on 17 of 75 faces. Both searches share their potentials and their rules for sites, and can miss the same path. These are calculated steps on ideal slabs, and no forecast of whether or where a film grows, even where the methods agree. A rule that we built on such steps called 22 of 50 published cases of selective deposition rightly (44%), where always saying “no selectivity” gets 25."], "members": [{"member": "Hf(NMe₂)₄ [tetrakis(dimethylamido)hafnium]", "note": "Hf(NMe₂)₄ → C₈H₂₃HfN₄* + H*, by C–H scission. Its product has a HfC₈H₂₃N₄ with no bond to the face or the layer. Whether that would stay wasn't calculated.", "r²SCAN+rVV10": 1.89, "rev-vdW-DF2": 2.04, "optB88-vdW": 1.61}, {"member": "MoCl₅ [molybdenum pentachloride]", "note": "[C₄H₉S]* + MoCl₅ → Cl* + [C₄H₉S]MoCl₄, where the inhibitor's group is in square brackets. Its top is a constrained structure, and no saddle. Somewhere on its path other bonds changed too, or an inhibitor was pushed up. Its products apart lie higher still.", "r²SCAN+rVV10": -0.34, "rev-vdW-DF2": 0.04, "optB88-vdW": -0.21}, {"member": "MoO₂Cl₂ [dichlorodioxomolybdenum]", "note": "[C₄H₉S]* + MoO₂Cl₂ → Cl* + [C₄H₉S]MoO₂Cl, where the inhibitor's group is in square brackets. Its top is a constrained structure, and no saddle. Its products apart lie higher still.", "r²SCAN+rVV10": -0.32, "rev-vdW-DF2": -0.15, "optB88-vdW": -0.38}]}, {"quantity": "the whole precursor's adsorption energy on the layer with one molecule missing, in eV", "methods_and_checks": ["Plane-wave PAW DFT on slabs in the DFT code. Learned potentials proposed the structures, r²SCAN+rVV10 converged them, and any other method is a single point on those. Energies have no zero-point terms. Each member has the fastest of its searched reactions, by transition-state theory at 250 °C and 10 Pa, so the sort can change along the series. A product can fall back until its by-product leaves, or until a further step uses it up, which is assumed to take a second. An H atom that splits off an arriving molecule on a metal is assumed not to return. The layer is one packing in a small periodic cell, on an ideal slab, and a missing molecule repeats in every cell. A real layer has a range of gaps, and boundaries and dirt, and can spread aside to make room. A co-reactant can also change it, as by hydrolysing a silane's remaining ligands. So these numbers don't say whether a real film grows. No barrier in a layer has been checked against a measurement. Forty cases on layers were searched again, from another seed and with twice the effort. In r²SCAN+rVV10, 76 bound states moved by 0.06 eV on average (5% of the binding), and three were lower by 0.2 to 0.9 eV. 126 reactions' tops moved by 0.15 eV (13% of their mean distance from the gas's level): 12 were lower by 0.2 to 1.3 eV, and 14 higher by 0.2 to 1.0. So the fastest rate at 250 °C moved over a hundredfold on 17 of 75 faces. Both searches share their potentials and their rules for sites, and can miss the same path. These are calculated steps on ideal slabs, and no forecast of whether or where a film grows, even where the methods agree. A rule that we built on such steps called 22 of 50 published cases of selective deposition rightly (44%), where always saying “no selectivity” gets 25."], "members": [{"member": "Hf(NMe₂)₄ [tetrakis(dimethylamido)hafnium]", "r²SCAN+rVV10": -0.65, "rev-vdW-DF2": -0.57, "optB88-vdW": -0.87}, {"member": "MoCl₅ [molybdenum pentachloride]", "r²SCAN+rVV10": -2.11, "rev-vdW-DF2": -1.57, "optB88-vdW": -1.74}, {"member": "MoO₂Cl₂ [dichlorodioxomolybdenum]", "r²SCAN+rVV10": -0.69, "rev-vdW-DF2": -0.58, "optB88-vdW": -0.74}]}, {"quantity": "the energy of the fastest reaction's top on the layer with one molecule missing, from the reactants, in eV", "methods_and_checks": ["Plane-wave PAW DFT on slabs in the DFT code. Learned potentials proposed the structures, r²SCAN+rVV10 converged them, and any other method is a single point on those. Energies have no zero-point terms. Each member has the fastest of its searched reactions, by transition-state theory at 250 °C and 10 Pa, so the sort can change along the series. A product can fall back until its by-product leaves, or until a further step uses it up, which is assumed to take a second. An H atom that splits off an arriving molecule on a metal is assumed not to return. The layer is one packing in a small periodic cell, on an ideal slab, and a missing molecule repeats in every cell. A real layer has a range of gaps, and boundaries and dirt, and can spread aside to make room. A co-reactant can also change it, as by hydrolysing a silane's remaining ligands. So these numbers don't say whether a real film grows. No barrier in a layer has been checked against a measurement. Forty cases on layers were searched again, from another seed and with twice the effort. In r²SCAN+rVV10, 76 bound states moved by 0.06 eV on average (5% of the binding), and three were lower by 0.2 to 0.9 eV. 126 reactions' tops moved by 0.15 eV (13% of their mean distance from the gas's level): 12 were lower by 0.2 to 1.3 eV, and 14 higher by 0.2 to 1.0. So the fastest rate at 250 °C moved over a hundredfold on 17 of 75 faces. Both searches share their potentials and their rules for sites, and can miss the same path. These are calculated steps on ideal slabs, and no forecast of whether or where a film grows, even where the methods agree. A rule that we built on such steps called 22 of 50 published cases of selective deposition rightly (44%), where always saying “no selectivity” gets 25."], "members": [{"member": "Hf(NMe₂)₄ [tetrakis(dimethylamido)hafnium]", "note": "Hf(NMe₂)₄ → C₈H₂₃HfN₄* + H*, by C–H scission. Its product has a HfC₈H₂₃N₄ with no bond to the face or the layer. Whether that would stay wasn't calculated. Somewhere on its path inhibitors have moved across the face, with no barrier calculated for that.", "r²SCAN+rVV10": 1.24, "rev-vdW-DF2": 1.39, "optB88-vdW": 1.0}, {"member": "MoCl₅ [molybdenum pentachloride]", "note": "MoCl₅ → MoCl₄* + Cl*.", "r²SCAN+rVV10": -1.96, "rev-vdW-DF2": -1.38, "optB88-vdW": -1.57}, {"member": "MoO₂Cl₂ [dichlorodioxomolybdenum]", "note": "[C₄H₉S]* + MoO₂Cl₂ → Cl* + [C₄H₉S]MoO₂Cl, where the inhibitor's group is in square brackets. It's taken to have no barrier, which DFT didn't test. Somewhere on its path other bonds changed too, or an inhibitor was pushed up."}]}]}